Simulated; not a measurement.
{"material": "P6₃/mmc InGaO₃(0001) on R-3m MgB₉N(0001)", "family": "junctions of semiconductors and insulators", "design": {"substrate": "MgB9N", "film": "InGaO3", "fit": 1}, "method": "One abrupt interface between two stoichiometric slabs in vacuum, at 0 K, with the film strained to the substrate. Indices are on the axes of each space group's standard setting. Each crystal was relaxed beforehand in r²SCAN+rVV10 in VASP. The learned potential PET-MAD ranked its faces and endings, and with D3 chose the arrangement, and but for magnetic metals and some other magnets set the film's thinning and inner displacements and each slab's far face, which DFT holds as they are. r²SCAN+rVV10 in our DFT code (PAW, 480 eV, dipole correction) relaxed up to 6 Å on each side of the interface, and the same atoms of each slab alone, for up to three pairs of endings. The values are those of the pair with the highest work of separation less the cost of its two cuts, which is the potential's less what the bare slabs gain in DFT. Band edges are those of the unstrained bulk crystals in HSE06, plus any spin–orbit shift from r²SCAN in VASP, lined up by the atoms' potentials in each slab's middle, and followed to the interface along any field there.", "check_against_measurements": {"summary": "The valence offsets were compared with published measurements on 103 pairs, whatever face was measured, and the conduction offsets on 40, many of them derived from measured gaps. They were 0.91 and 0.93 eV off (root mean square). Half of the valence offsets were within 0.38 eV, but 19 missed by over 1 eV, and the worst by 3.9 eV. Sorted afterwards, those with a face that is said to be made neutral by a partly filled plane, or with a warning of a field, did no better than predicting no change, and those with a gap of over 6 eV were about 1.2 eV off. The work and the dipole are unchecked. About a fifth of the library was added after this comparison: most of its magnets, ordered alloys and semimetals, every crystal of over 24 atoms, and those with Pr, Nd or a noble gas.", "properties": {"valence offset": {"bar": "missed, with a mean error in a change of 0.92 eV, against a bar of 0.35 and 1.76 for predicting no change", "least_change_taken_as_resolved": "0.95 eV"}, "conduction offset": {"bar": "missed, with a mean error in a change of 0.70 eV, against a bar of 0.35 and 1.42 for predicting no change", "least_change_taken_as_resolved": "0.95 eV"}}}, "known_limit": "Our DFT code often warns that a k-mesh, which is shifted off Γ, lacks the crystal's symmetry. For 107 bulk crystals with that warning, the HSE06 gaps were within 0.1 eV of VASP's. Its effect on the slabs is untested.", "warnings": ["Nothing tests how far the two crystals would react in time, or whether this interface could be grown. Other faces, endings or oxygen contents can give very different values."], "caution": "Some of these results are doubtful; see the notes after them.", "substrate": {"formula": "MgB9N", "space_group": "R-3m", "lattice_lengths_A": [5.476, 5.476, 19.963], "face": "(0001)", "cells_in_the_ending": 1, "outer_planes_before_relaxing": "MgB₃, B₃ at 1.4 Å, N at 2.1 Å, B₃ at 2.4 Å", "on_the_relaxed_bare_face": "each element's outermost atom lies at a depth of 0.0 Å for B, 0.1 Å for Mg and 2.2 Å for N", "hse06_gap_eV": 2.35, "r2scan_rvv10_gap_without_spin_orbit_coupling_eV": 1.86, "spin_orbit_coupling_included": false, "bare_ionisation_energy_eV": 5.39, "bare_electron_affinity_eV": 3.04}, "film": {"formula": "InGaO3", "space_group": "P6_3/mmc", "lattice_lengths_A": [3.322, 3.322, 12.027], "face": "(0001)", "cells_in_the_ending": 2, "outer_planes_before_relaxing": "GaO, O₂ at 2.0 Å", "on_the_relaxed_bare_face": "each element's outermost atom lies at a depth of 0.0 Å for O, 0.8 Å for Ga and 3.3 Å for In", "note": "The lattice lengths are the unstrained crystal's, and the bare levels the strained film's.", "hse06_gap_eV": 3.3, "r2scan_rvv10_gap_without_spin_orbit_coupling_eV": 2.19, "spin_orbit_coupling_included": true, "bare_ionisation_energy_eV": 10.25, "bare_electron_affinity_eV": 6.95}, "fit": "6 cells of InGaO₃(0001) on 2 of MgB₉N(0001), with [01-10] along [1-210], in 51.9 Å² and 222 atoms; the film is strained by −4.8% and −4.8% in the plane and +4.3% along its normal", "values": {"valence_offset_eV": -3.49, "conduction_offset_eV": -2.54, "work_of_separation_J_per_m2": 2.49, "shortest_distance_across_A": 1.42, "interface_dipole_eV": 1.37, "alignment": "a broken gap (type III), with the lower conduction edge in InGaO₃ and the higher valence edge in MgB₉N"}, "standard_errors": {"valence_offset_eV": 0.2, "conduction_offset_eV": 0.2, "interface_dipole_eV": 0.2}, "definitions": {"valence_offset_eV": "The film's valence edge less the substrate's.", "conduction_offset_eV": "The film's conduction edge less the substrate's.", "work_of_separation_J_per_m2": "The energy to part the interface into two relaxed slabs, with the film still strained.", "shortest_distance_across_A": "The shortest distance between an atom of the substrate and one of the film.", "interface_dipole_eV": "How far joining raises the film's levels against the substrate's, from where a common vacuum level puts them.", "standard_errors": "Rough allowances for tied endings, a field in a slab, charge in r²SCAN's bands or a semimetal's gap on the k-mesh. They aren't statistical, and leave out the method's own error."}, "search": ["the learned potential PET-MAD, with D3's dispersion, relaxed 32 placings, and has a work of separation of 2.73 J/m² for this one", "MgB₉N ends, before relaxing and in one cell of its face, in MgB₃, B₃ at 1.4 Å, N at 2.1 Å, B₃ at 2.4 Å", "InGaO₃(0001) is made neutral by a partly filled outer plane, and ends, before relaxing and in 2 cells of its face, in GaO, O₂ at 2.0 Å"], "other_endings": [], "bonding": "shortest distance across 1.42 Å (O–B, the film's atom first); contacts within 1.17 times their covalent radii and 0.7 Å of both atoms' shortest: O–B 9.6 per nm² at 1.42–1.56 Å, O–Mg 5.8 per nm² at 1.96–2.08 Å, Ga–B 7.7 per nm² at 2.07–2.28 Å", "structure": {"cell_A": [[5.476, 0.0, 0.0], [0.0, 9.484, 0.0], [0.0, 0.0, 53.76]], "symbols": "Mg B B B B B B N B B B B B B N B B B B B B Mg Mg B B B B B B N B B B B B B N B B B B B B Mg Mg B B B B B B N B B B B B B N B B B B B B Mg Mg B B B B B B N B B B B B B N B B B B B B Mg Mg B B B B B B N B B B B B B N B B B B B B Mg Mg B B B B B B N B B B B B B N B B B B B B Mg Ga O O O In In O O Ga O Ga O O O In In O O Ga O Ga O O O In In O O O Ga Ga O O O In In O O Ga O Ga O O O In In O O Ga O Ga O O O In In O O O Ga Ga O O O In In O O Ga O Ga O O O In In O O Ga O Ga O O O In In O O O Ga", "substrate_atoms": 132, "positions_from_the_learned_potential_A": [[2.71, 4.75, 7.23], [3.55, 2.05, 7.33], [1.94, 2.05, 7.34], [2.74, 0.66, 7.34], [4.6, 2.66, 8.48], [0.87, 2.66, 8.48], [0.0, 4.17, 8.48], [2.74, 4.74, 9.3], [1.45, 4.0, 9.57], [4.03, 4.0, 9.57], [0.0, 1.49, 9.57], [4.02, 2.32, 10.18], [1.46, 2.32, 10.18], [2.74, 0.1, 10.18], [2.74, 1.58, 10.53], [0.88, 3.67, 11.23], [4.59, 3.67, 11.23], [0.0, 2.14, 11.23], [1.87, 4.24, 12.48], [3.61, 4.24, 12.48], [-0.0, 1.01, 12.48], [2.74, 1.58, 12.62], [5.48, 3.16, 13.78], [0.87, 0.5, 13.92], [4.6, 0.5, 13.92], [2.74, 3.74, 13.92], [1.85, 1.07, 15.18], [3.62, 1.07, 15.18], [2.74, 2.6, 15.18], [5.48, 3.16, 15.87], [4.19, 2.42, 16.21], [1.28, 2.42, 16.21], [5.48, 4.64, 16.21], [1.28, 0.74, 16.85], [4.19, 0.74, 16.85], [2.74, 3.26, 16.85], [0.0, 0.0, 17.19], [3.62, 2.09, 17.88], [1.85, 2.09, 17.88], [2.74, 0.56, 17.88], [4.6, 2.66, 19.13], [0.87, 2.66, 19.13], [-0.0, 4.17, 19.13], [0.0, 0.0, 19.28], [2.74, 1.58, 20.44], [0.87, 3.66, 20.58], [4.6, 3.66, 20.58], [5.48, 2.16, 20.58], [1.86, 4.22, 21.83], [3.63, 4.23, 21.83], [5.47, 1.03, 21.84], [2.73, 1.58, 22.53], [1.44, 0.84, 22.88], [4.01, 0.83, 22.88], [2.74, 3.06, 22.86], [1.29, 3.88, 23.5], [4.2, 3.91, 23.51], [5.45, 1.67, 23.53], [5.47, 3.16, 23.83], [0.89, 0.48, 24.54], [4.54, 0.49, 24.56], [2.74, 3.7, 24.54], [1.77, 1.09, 25.89], [3.51, 0.91, 25.92], [3.17, 2.64, 25.8], [0.22, 3.53, 25.91], [5.45, 0.01, 7.23], [0.81, 6.79, 7.33], [4.67, 6.79, 7.34], [0.0, 5.4, 7.34], [1.87, 7.4, 8.48], [3.61, 7.4, 8.48], [2.74, 8.91, 8.48], [0.0, 9.48, 9.3], [4.19, 8.74, 9.57], [1.29, 8.74, 9.57], [2.74, 6.23, 9.57], [1.28, 7.06, 10.18], [4.19, 7.06, 10.18], [0.0, 4.84, 10.18], [0.0, 6.32, 10.53], [3.62, 8.41, 11.23], [1.86, 8.41, 11.23], [2.74, 6.89, 11.23], [4.6, 8.98, 12.48], [0.87, 8.98, 12.48], [2.74, 5.75, 12.48], [0.0, 6.32, 12.62], [2.74, 7.9, 13.78], [3.61, 5.25, 13.92], [1.87, 5.25, 13.92], [-0.0, 8.48, 13.92], [4.59, 5.81, 15.18], [0.89, 5.81, 15.18], [5.48, 7.35, 15.18], [2.74, 7.9, 15.87], [1.45, 7.16, 16.21], [4.02, 7.16, 16.21], [2.74, 9.39, 16.21], [4.02, 5.48, 16.85], [1.45, 5.48, 16.85], [0.0, 8.0, 16.85], [2.74, 4.74, 17.19], [0.89, 6.83, 17.88], [4.59, 6.83, 17.88], [5.48, 5.3, 17.88], [1.87, 7.4, 19.13], [3.61, 7.4, 19.13], [2.74, 8.91, 19.13], [2.74, 4.74, 19.28], [5.48, 6.32, 20.44], [3.61, 8.41, 20.58], [1.87, 8.41, 20.58], [2.74, 6.9, 20.58], [4.59, 8.98, 21.82], [0.88, 8.98, 21.82], [2.74, 5.76, 21.83], [0.0, 6.31, 22.52], [4.19, 5.58, 22.89], [1.28, 5.57, 22.87], [0.01, 7.8, 22.85], [4.02, 8.63, 23.48], [1.45, 8.64, 23.49], [2.73, 6.41, 23.51], [2.74, 7.89, 23.79], [3.64, 5.3, 24.6], [1.83, 5.22, 24.56], [0.02, 8.44, 24.5], [4.6, 5.92, 25.92], [0.82, 5.87, 25.79], [0.0, 7.49, 25.92], [2.99, 7.87, 25.86], [3.73, 4.52, 45.73], [3.64, 6.1, 46.53], [1.85, 6.09, 44.01], [4.43, 4.51, 44.03], [0.88, 4.51, 42.99], [3.57, 6.09, 42.75], [2.65, 7.67, 41.69], [5.44, 6.09, 41.78], [2.68, 7.67, 39.74], [0.85, 4.51, 39.74], [5.42, 6.09, 39.74], [3.59, 6.09, 39.74], [2.68, 7.67, 37.74], [5.42, 6.09, 37.74], [0.85, 4.51, 36.6], [3.59, 6.09, 36.6], [1.77, 6.09, 35.46], [4.5, 4.51, 35.46], [1.77, 6.09, 33.47], [0.85, 4.51, 33.47], [4.5, 4.51, 33.47], [3.59, 6.09, 33.47], [1.67, 6.03, 31.43], [4.59, 4.52, 31.51], [0.85, 4.48, 30.14], [3.57, 6.13, 30.57], [2.78, 7.61, 29.2], [5.24, 5.96, 29.12], [3.79, 3.31, 26.87], [3.88, 5.36, 27.77], [3.73, 7.68, 45.73], [3.64, 9.27, 46.53], [1.85, 9.25, 44.01], [4.43, 7.67, 44.03], [0.88, 7.67, 42.99], [3.57, 9.25, 42.75], [2.65, 1.35, 41.69], [5.44, 9.25, 41.78], [2.68, 1.35, 39.74], [0.85, 7.67, 39.74], [5.42, 9.25, 39.74], [3.59, 9.25, 39.74], [2.68, 1.34, 37.74], [5.42, 9.25, 37.74], [0.85, 7.67, 36.6], [3.59, 9.25, 36.6], [1.77, 9.25, 35.46], [4.5, 7.67, 35.46], [1.77, 9.25, 33.47], [0.85, 7.67, 33.47], [4.5, 7.67, 33.47], [3.59, 9.25, 33.47], [1.74, 9.23, 31.41], [4.63, 7.7, 31.46], [0.88, 7.61, 30.13], [3.59, 9.2, 30.37], [2.8, 1.42, 29.24], [5.43, 9.27, 29.07], [1.35, 6.98, 26.48], [5.18, 9.19, 27.14], [3.73, 1.36, 45.73], [3.64, 2.94, 46.53], [1.85, 2.93, 44.01], [4.43, 1.35, 44.03], [0.88, 1.35, 42.99], [3.57, 2.93, 42.75], [2.65, 4.51, 41.69], [5.44, 2.93, 41.78], [2.68, 4.51, 39.74], [0.85, 1.35, 39.74], [5.42, 2.93, 39.74], [3.59, 2.93, 39.74], [2.68, 4.51, 37.74], [5.42, 2.93, 37.74], [0.85, 1.35, 36.6], [3.59, 2.93, 36.6], [1.77, 2.93, 35.46], [4.5, 1.35, 35.46], [1.77, 2.93, 33.47], [0.85, 1.35, 33.47], [4.5, 1.35, 33.47], [3.59, 2.93, 33.47], [1.69, 2.96, 31.41], [4.54, 1.29, 31.49], [0.87, 1.32, 30.3], [3.6, 2.96, 30.58], [2.8, 4.59, 29.16], [5.25, 2.78, 29.14], [1.05, 1.94, 26.71], [4.06, 1.78, 27.91]], "relaxed_positions_A": [[2.71, 4.75, 7.23], [3.55, 2.05, 7.33], [1.94, 2.05, 7.34], [2.74, 0.66, 7.34], [4.6, 2.66, 8.48], [0.87, 2.66, 8.48], [0.0, 4.17, 8.48], [2.74, 4.74, 9.3], [1.45, 4.0, 9.57], [4.03, 4.0, 9.57], [0.0, 1.49, 9.57], [4.02, 2.32, 10.18], [1.46, 2.32, 10.18], [2.74, 0.1, 10.18], [2.74, 1.58, 10.53], [0.88, 3.67, 11.23], [4.59, 3.67, 11.23], [0.0, 2.14, 11.23], [1.87, 4.24, 12.48], [3.61, 4.24, 12.48], [0.0, 1.01, 12.48], [2.74, 1.58, 12.62], [5.48, 3.16, 13.78], [0.87, 0.5, 13.92], [4.6, 0.5, 13.92], [2.74, 3.74, 13.92], [1.85, 1.07, 15.18], [3.62, 1.07, 15.18], [2.74, 2.6, 15.18], [5.48, 3.16, 15.87], [4.19, 2.42, 16.21], [1.28, 2.42, 16.21], [5.48, 4.64, 16.21], [1.28, 0.74, 16.85], [4.19, 0.74, 16.85], [2.74, 3.26, 16.85], [0.0, 0.0, 17.19], [3.62, 2.09, 17.88], [1.85, 2.09, 17.88], [2.74, 0.56, 17.88], [4.6, 2.66, 19.13], [0.87, 2.66, 19.13], [0.0, 4.17, 19.13], [0.0, 0.0, 19.28], [2.74, 1.58, 20.44], [0.87, 3.66, 20.58], [4.6, 3.66, 20.58], [5.48, 2.16, 20.58], [1.86, 4.23, 21.82], [3.62, 4.23, 21.82], [5.48, 1.02, 21.85], [2.74, 1.58, 22.53], [1.46, 0.84, 22.88], [4.02, 0.84, 22.89], [2.74, 3.06, 22.85], [1.28, 3.89, 23.47], [4.19, 3.91, 23.48], [5.47, 1.68, 23.53], [5.47, 3.17, 23.79], [0.91, 0.51, 24.56], [4.58, 0.49, 24.58], [2.74, 3.72, 24.51], [1.87, 1.14, 25.85], [3.53, 0.79, 25.94], [2.75, 2.83, 25.94], [-0.06, 3.56, 25.78], [5.45, 0.01, 7.23], [0.81, 6.79, 7.33], [4.67, 6.79, 7.34], [0.0, 5.4, 7.34], [1.87, 7.4, 8.48], [3.61, 7.4, 8.48], [2.74, 8.91, 8.48], [0.0, 9.48, 9.3], [4.19, 8.74, 9.57], [1.29, 8.74, 9.57], [2.74, 6.23, 9.57], [1.28, 7.06, 10.18], [4.19, 7.06, 10.18], [0.0, 4.84, 10.18], [0.0, 6.32, 10.53], [3.62, 8.41, 11.23], [1.86, 8.41, 11.23], [2.74, 6.89, 11.23], [4.6, 8.98, 12.48], [0.87, 8.98, 12.48], [2.74, 5.75, 12.48], [0.0, 6.32, 12.62], [2.74, 7.9, 13.78], [3.61, 5.25, 13.92], [1.87, 5.25, 13.92], [0.0, 8.48, 13.92], [4.59, 5.81, 15.18], [0.89, 5.81, 15.18], [5.48, 7.35, 15.18], [2.74, 7.9, 15.87], [1.45, 7.16, 16.21], [4.02, 7.16, 16.21], [2.74, 9.39, 16.21], [4.02, 5.48, 16.85], [1.45, 5.48, 16.85], [0.0, 8.0, 16.85], [2.74, 4.74, 17.19], [0.89, 6.83, 17.88], [4.59, 6.83, 17.88], [5.48, 5.3, 17.88], [1.87, 7.4, 19.13], [3.61, 7.4, 19.13], [2.74, 8.91, 19.13], [2.74, 4.74, 19.28], [5.48, 6.32, 20.44], [3.61, 8.41, 20.58], [1.87, 8.41, 20.58], [2.74, 6.9, 20.58], [4.6, 8.97, 21.84], [0.89, 8.98, 21.83], [2.73, 5.76, 21.83], [-0.0, 6.32, 22.51], [4.19, 5.59, 22.86], [1.28, 5.57, 22.85], [0.01, 7.8, 22.85], [4.04, 8.63, 23.5], [1.47, 8.64, 23.51], [2.74, 6.42, 23.49], [2.75, 7.89, 23.79], [3.63, 5.28, 24.55], [1.83, 5.23, 24.52], [0.04, 8.43, 24.54], [4.59, 5.88, 25.89], [0.83, 5.84, 25.78], [-0.0, 7.45, 25.95], [2.91, 7.8, 25.84], [3.72, 4.5, 45.77], [3.64, 6.08, 46.57], [1.85, 6.07, 44.05], [4.43, 4.49, 44.07], [0.88, 4.49, 43.03], [3.57, 6.07, 42.79], [2.65, 7.65, 41.73], [5.44, 6.07, 41.82], [2.68, 7.65, 39.78], [0.85, 4.49, 39.78], [5.41, 6.07, 39.78], [3.59, 6.07, 39.78], [2.68, 7.65, 37.78], [5.41, 6.07, 37.78], [0.85, 4.49, 36.64], [3.59, 6.07, 36.64], [1.76, 6.07, 35.51], [4.5, 4.49, 35.51], [1.76, 6.07, 33.51], [0.85, 4.49, 33.51], [4.5, 4.49, 33.51], [3.59, 6.07, 33.51], [1.67, 6.03, 31.49], [4.57, 4.5, 31.55], [0.86, 4.46, 30.18], [3.57, 6.12, 30.59], [2.75, 7.62, 29.29], [5.24, 5.95, 29.19], [3.7, 3.32, 26.94], [3.89, 5.32, 27.76], [3.72, 7.66, 45.77], [3.64, 9.24, 46.57], [1.85, 9.23, 44.05], [4.43, 7.65, 44.07], [0.88, 7.65, 43.03], [3.57, 9.23, 42.79], [2.65, 1.33, 41.73], [5.44, 9.23, 41.82], [2.68, 1.33, 39.78], [0.85, 7.65, 39.78], [5.41, 9.23, 39.78], [3.59, 9.23, 39.78], [2.68, 1.32, 37.78], [5.41, 9.23, 37.78], [0.85, 7.65, 36.64], [3.59, 9.23, 36.64], [1.76, 9.23, 35.51], [4.5, 7.65, 35.51], [1.76, 9.23, 33.51], [0.85, 7.65, 33.51], [4.5, 7.65, 33.51], [3.59, 9.23, 33.51], [1.72, 9.22, 31.48], [4.6, 7.69, 31.53], [0.86, 7.59, 30.18], [3.57, 9.2, 30.42], [2.79, 1.42, 29.27], [5.37, 9.22, 29.16], [1.32, 6.91, 26.57], [4.89, 9.02, 27.22], [3.72, 1.34, 45.77], [3.64, 2.92, 46.57], [1.85, 2.91, 44.05], [4.43, 1.33, 44.07], [0.88, 1.33, 43.03], [3.57, 2.91, 42.79], [2.65, 4.49, 41.73], [5.44, 2.91, 41.82], [2.68, 4.49, 39.78], [0.85, 1.33, 39.78], [5.41, 2.91, 39.78], [3.59, 2.91, 39.78], [2.68, 4.49, 37.78], [5.41, 2.9, 37.78], [0.85, 1.32, 36.64], [3.59, 2.91, 36.64], [1.76, 2.91, 35.51], [4.5, 1.33, 35.51], [1.76, 2.91, 33.51], [0.85, 1.33, 33.51], [4.5, 1.33, 33.51], [3.59, 2.91, 33.51], [1.69, 2.93, 31.46], [4.53, 1.3, 31.54], [0.86, 1.3, 30.32], [3.59, 2.95, 30.58], [2.81, 4.59, 29.22], [5.27, 2.76, 29.17], [1.43, 2.37, 26.48], [4.08, 1.79, 27.91]], "largest_force_eV_per_A": 0.064}, "notes_on_the_results": {"warnings": ["Alone, the slab of MgB₉N has states deep in its gap, as a face that isn't fully reconstructed does. Its bare levels, the dipole and the work may therefore be far from a real surface's, and so may the line-up where the crystals hardly bond.", "In the slab of InGaO₃, the elements' potentials have shifted from the bulk's by amounts that differ by 0.46 eV, and their mean places its edges.", "InGaO₃'s bare levels, and so the dipole, are those of its partly filled plane, and may be far from a real surface's. So may the line-up, where the crystals hardly bond.", "In r²SCAN's narrower gaps the two crystals' bands overlap, so charge that passes between them may make the offsets too small.", "The joined cell has rearranged, moving an atom of O in InGaO₃ by 2.9 Å, and another search could end elsewhere.", "The crystals have begun to react or mix, and the values include that. These atoms have lost at least half of their shortest bonds to their own crystal, and are bonded to the other: 2 O of InGaO₃ (from Ga to B) and 1 Ga of InGaO₃ (from O to B).", "Alone, the slab of InGaO₃ has rearranged, moving an atom of O by 2.6 Å. Its bare levels are that slab's, and the work is measured against it."]}, "run_times": ["structure search with the learned potential PET-MAD and D3 (222 atoms): 1,177 s on 16 vCPUs (AMD EPYC).", "r²SCAN+rVV10 potentials and edges of a bulk crystal in our DFT code, 2 runs (10 to 22 atoms): 4 to 6 s each on 16 vCPUs (AMD EPYC).", "HSE06 band edges of a bulk crystal in our DFT code, 2 runs (10 to 22 atoms): 8 to 10 s each on 16 vCPUs (AMD EPYC, Intel Xeon).", "r²SCAN+rVV10 relaxation of a slab in our DFT code, 4 runs (90 to 222 atoms): 130 to 1,246 s each on 16 vCPUs (Intel Xeon).", "r²SCAN+rVV10 single point of a slab in our DFT code, 3 runs (90 to 222 atoms): 50 to 186 s each on 16 vCPUs (Intel Xeon)."]}